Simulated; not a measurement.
{"formula": "CoNi3Ge4", "space_group": "Pm", "property": "orbital make-up of the electronic states", "method": {"name": "r²SCAN, with Löwdin's projections of the states", "program": "our DFT code", "known_error": "In our tests on 61 crystals, our DFT code and VASP agreed within 0.05 eV on a centre and 1 point on a share nine times in ten, but another choice of orbitals often changes a share by 10 to 60% of itself, and typically moves a centre by 0.1 eV, or by 0.3 for an early metal's d and 0.7 for a metal's p."}, "notes": ["Our DFT code projects the states on free atoms' orbitals, made orthogonal by Löwdin's method, and our own script averages over energy, so counts and shares are approximate.", "A shell's centre is the mean energy of the middle 80% of its filled states, over all its element's atoms, and its marks are the means around their 10% and 90% points. Its count includes its share of the bonds, so a formally empty shell has one too.", "Energies are from the Fermi level, and states are counted down to −12 eV, or −17 for Ge 4s and Ge 4p. A shell may have gaps between its marks, so its centre is a mean and needn't be a level. Weight in a distant band can pull a mark far out, and the centre too.", "Densities of states are of both spins, and are converged to about 5%, except beside narrow peaks and in dips. Those at the Fermi level are averaged over about 0.1 eV, so beside a steep edge they take in its tail.", "The rest of the states lies in shells that aren't named, such as most elements' outer s, or in no orbital, as between the atoms. Most metals' empty p shells aren't projected on, so their neighbours' counts and shares take in part of that weight."], "values": {"filled_shells": {"Co 3d": {"electrons_per_atom": 8.0, "centre_eV": -1.83, "lower_mark_eV": -3.8, "upper_mark_eV": -0.7}, "Ni 3d": {"electrons_per_atom": 8.9, "centre_eV": -2.46, "lower_mark_eV": -4.0, "upper_mark_eV": -1.3}, "Ge 4s": {"electrons_per_atom": 1.5, "centre_eV": -9.1, "lower_mark_eV": -11.8, "upper_mark_eV": -4.0}, "Ge 4p": {"electrons_per_atom": 2.8, "centre_eV": -4.05, "lower_mark_eV": -8.4, "upper_mark_eV": -1.3}}, "states_at_the_fermi_level_per_eV_per_atom": 0.31, "mean_states_per_eV_per_atom_in_ranges_from_the_fermi_level": {"−1.5 to 0 eV": 0.79, "−0.3 to 0 eV": 0.34, "0 to 0.3 eV": 0.29, "0 to 1.5 eV": 0.35}, "shares_at_the_fermi_level_percent": {"Ni 3d": 38, "Co 3d": 27, "Ge 4p": 25, "Ge 4s": 7, "the rest": 4}, "states_at_the_fermi_level_per_eV_per_atom_of_its_element": {"Co 3d": 0.65, "Ni 3d": 0.31, "Ge 4s": 0.043, "Ge 4p": 0.15}}, "structure": {"cell": {"a": 5.303, "b": 3.386, "c": 5.86, "beta": 90.09}, "sites": [["Co", "1a", 0, 0, 0], ["Ni", "1a", 0.4982, 0, 0.1134], ["Ni", "1b", 0.0081, 0.5, 0.6137], ["Ni", "1b", 0.5075, 0.5, 0.5006], ["Ge", "1a", 0.311, 0, 0.7266], ["Ge", "1a", 0.8167, 0, 0.385], ["Ge", "1b", 0.1902, 0.5, 0.2216], ["Ge", "1b", 0.7014, 0.5, 0.8927]], "relaxed_in": "r²SCAN", "starting_structure": "a guess, made by putting other elements into another crystal's structure, and relaxing or resizing it with learned potentials"}, "ground_state": {"method": "r²SCAN", "program": "our DFT code", "energy_above_hull_meV_per_atom": 0, "magnetic_order": "none"}, "notes_on_the_results": {"notes": ["Within 1.5 eV of the Fermi level the density of states, per eV and atom and averaged over about 0.1 eV, is highest (1.57) at −1.35 eV. Within 1.5 eV of the Fermi level it is lowest (0.29) at +0.15 eV."]}, "run_times": {"this_property": ["Our DFT code, r²SCAN single point with density of states (8 atoms, 462 k-points, 2,717-point k-mesh for the density of states): 58 s on 16 vCPUs (AMD EPYC)."]}}